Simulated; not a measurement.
{"series": "Adsorption of compounds of Al on bare C54-TiSi₂(001), beyond DFT", "what_changes": "the ligands", "about": "These values are gathered from the members' own records, and the series may have further members that aren't given here. A pair of members is compared in the methods that have both. The methods disagree on it if two put it in opposite orders, each by more than any stated margin, and it's otherwise too close to tell if one is within that margin. Signs are counted likewise. A percentage is null where the mean size is within the margin. Agreement between methods doesn't show that they're right.", "quantities": [{"quantity": "adsorption energy, in eV", "methods_and_checks": ["Plane-wave PAW DFT, with one adsorbate in a periodic slab's cell. A learned potential proposed the poses, r²SCAN+rVV10 relaxed the best, and the other functionals took its lowest structure, which they relaxed again on metals and left as it was elsewhere, so another form may be lower in them. Each value is for the lowest structure found in which the adsorbate stays whole, counted from the clean slab and the free adsorbate, and is negative for binding. A member that reacted in every start, or in effect in its lowest structure, is missing. Reactions weren't searched for and no barrier was calculated, so a member with no remark on a lower product may be only metastable too. Members can also differ in their cell, as each one's coverage shows, and unlike surfaces in their slab's thickness and in how fully they're ended. The methods beyond DFT are single points on r²SCAN+rVV10's structures. The RPA takes the whole slab and PBEsol's orbitals, and rSE adds renormalised single excitations. A CCSD(T)-corrected value is RPA+rSE's on the slab, or failing that r²SCAN+rVV10's, plus CCSD(T)'s difference from it on a capped cluster."], "members": [{"member": "AlCl3", "note": "0.6 per nm²; Cl bonded to the surface's Ti at 2.47 Å, with 2 Si–Si and 2 Si–Ti bonds of the slab opened; counted from a metastable form of the clean slab; counted from the monomer, though its vapour can be largely dimers; the search also met a lower product of a reaction, at -3.14 eV in r²SCAN+rVV10; in r²SCAN+rVV10 its class is unchecked against measurements; in RPA its class is unchecked against measurements", "RPA": -2.45, "r²SCAN+rVV10": -3.02, "rev-vdW-DF2": -2.84, "optB88-vdW": -2.94}, {"member": "AlMe2Cl", "note": "0.6 per nm²; Cl bonded to the surface's Ti at 2.53 Å; counted from a metastable form of the clean slab; counted from the monomer, though its vapour can be largely dimers; the search also met a lower product of a reaction, at -2.40 eV in r²SCAN+rVV10; in r²SCAN+rVV10 its class is unchecked against measurements; in RPA its class is unchecked against measurements", "RPA": -1.78, "r²SCAN+rVV10": -2.2, "rev-vdW-DF2": -2.06}, {"member": "AlMe3", "note": "0.6 per nm²; C bonded to the surface's Ti at 2.35 Å, with 2 Si–Si and 2 Si–Ti bonds of the slab opened; counted from a metastable form of the clean slab; counted from the monomer, though its vapour can be largely dimers; in r²SCAN+rVV10 its class is unchecked against measurements; in RPA its class is unchecked against measurements", "RPA": -1.33, "r²SCAN+rVV10": -1.95, "rev-vdW-DF2": -1.71}], "agreement": {"margin": 0.05, "all methods": {"on_each_member's_sign": {"agree": 3, "disagree": 0}, "on_each_pair's_order": {"agree": 3, "disagree": 0}}, "r²SCAN+rVV10 against RPA": {"on_each_member's_sign": {"agree": 3, "disagree": 0}, "on_each_pair's_order": {"agree": 3, "disagree": 0}, "mean_difference": -0.537, "mean_absolute_difference_as_percent_of_the_mean_size": 29.0, "mean_absolute_difference_in_changes_between_members_as_percent_of_their_mean_size": 17.9}, "rev-vdW-DF2 against RPA": {"on_each_member's_sign": {"agree": 3, "disagree": 0}, "on_each_pair's_order": {"agree": 3, "disagree": 0}, "mean_difference": -0.35, "mean_absolute_difference_as_percent_of_the_mean_size": 18.9, "mean_absolute_difference_in_changes_between_members_as_percent_of_their_mean_size": 9.8}}}]}